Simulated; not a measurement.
{"material": "P-6m2 InSe(0001) on I4/mmm Dy₂O₂Te(102)", "family": "junctions of semiconductors and insulators", "design": {"substrate": "Dy2O2Te", "film": "InSe P-6m2", "fit": 1}, "method": "One abrupt interface between two stoichiometric slabs in vacuum, at 0 K, with the film strained to the substrate. Indices are on the axes of each space group's standard setting. Each crystal was relaxed beforehand in r²SCAN+rVV10 in VASP. The learned potential PET-MAD ranked its faces and endings, and with D3 chose the arrangement, and but for magnetic metals and some other magnets set the film's thinning and inner displacements and each slab's far face, which DFT holds as they are. r²SCAN+rVV10 in our DFT code (PAW, 480 eV, dipole correction) relaxed up to 6 Å on each side of the interface, and the same atoms of each slab alone, for up to three pairs of endings. The values are those of the pair with the highest work of separation less the cost of its two cuts, which is the potential's less what the bare slabs gain in DFT. Band edges are those of the unstrained bulk crystals in HSE06, plus any spin–orbit shift from r²SCAN in VASP, lined up by the atoms' potentials in each slab's middle, and followed to the interface along any field there.", "check_against_measurements": {"summary": "The valence offsets were compared with published measurements on 103 pairs, whatever face was measured, and the conduction offsets on 40, many of them derived from measured gaps. They were 0.91 and 0.93 eV off (root mean square). Half of the valence offsets were within 0.38 eV, but 19 missed by over 1 eV, and the worst by 3.9 eV. Sorted afterwards, those with a face that is said to be made neutral by a partly filled plane, or with a warning of a field, did no better than predicting no change, and those with a gap of over 6 eV were about 1.2 eV off. The work and the dipole are unchecked. About a fifth of the library was added after this comparison: most of its magnets, ordered alloys and semimetals, every crystal of over 24 atoms, and those with Pr, Nd or a noble gas.", "properties": {"valence offset": {"bar": "missed, with a mean error in a change of 0.92 eV, against a bar of 0.35 and 1.76 for predicting no change", "least_change_taken_as_resolved": "0.95 eV"}, "conduction offset": {"bar": "missed, with a mean error in a change of 0.70 eV, against a bar of 0.35 and 1.42 for predicting no change", "least_change_taken_as_resolved": "0.95 eV"}}}, "known_limit": "Where our DFT code holds a lanthanide's 4f shell in the core, it uses pslibrary's PAW files with an added f projector. That projector was set by agreement with VASP, so a repeat in VASP isn't wholly independent.", "warnings": ["The 4f electrons of Dy are held in the core, as for a trivalent atom, by pslibrary's PAW files with an added f projector that was set by agreement with VASP.", "Nothing tests how far the two crystals would react in time, or whether this interface could be grown. Other faces, endings or oxygen contents can give very different values."], "caution": "Some of these results are doubtful; see the notes after them.", "substrate": {"formula": "Dy2O2Te", "space_group": "I4/mmm", "lattice_lengths_A": [3.899, 3.899, 12.369], "face": "(102)", "cells_in_the_ending": 1, "outer_planes_before_relaxing": "Dy, O₂Te at 0.6 Å, Dy at 1.2 Å, Dy at 1.6 Å", "on_the_relaxed_bare_face": "each element's outermost atom lies at a depth of 0.0 Å for Dy, 0.3 Å for O and 0.3 Å for Te", "hse06_gap_eV": 1.67, "r2scan_rvv10_gap_without_spin_orbit_coupling_eV": 1.45, "spin_orbit_coupling_included": true, "bare_ionisation_energy_eV": 3.92, "bare_electron_affinity_eV": 2.26}, "film": {"formula": "InSe", "space_group": "P-6m2", "lattice_lengths_A": [4.026, 4.026, 16.891], "face": "(0001)", "cells_in_the_ending": 1, "outer_planes_before_relaxing": "Se, In at 1.3 Å", "on_the_relaxed_bare_face": "each element's outermost atom lies at a depth of 0.0 Å for Se and 1.2 Å for In", "note": "The lattice lengths are the unstrained crystal's, and the bare levels the strained film's.", "hse06_gap_eV": 1.1, "r2scan_rvv10_gap_without_spin_orbit_coupling_eV": 0.79, "spin_orbit_coupling_included": true, "bare_ionisation_energy_eV": 5.68, "bare_electron_affinity_eV": 4.57}, "fit": "4 cells of InSe(0001) on 1 of Dy₂O₂Te(102), with [1-210] along [010], in 57.0 Å² and 134 atoms; the film is strained by +4.8% and −3.2% in the plane and −0.6% along its normal", "values": {"valence_offset_eV": -1.19, "conduction_offset_eV": -1.75, "work_of_separation_J_per_m2": 0.38, "shortest_distance_across_A": 3.28, "interface_dipole_eV": 0.57, "alignment": "a broken gap (type III), with the lower conduction edge in InSe and the higher valence edge in Dy₂O₂Te"}, "standard_errors": {"valence_offset_eV": 0.2, "conduction_offset_eV": 0.2, "interface_dipole_eV": 0.2}, "definitions": {"valence_offset_eV": "The film's valence edge less the substrate's.", "conduction_offset_eV": "The film's conduction edge less the substrate's.", "work_of_separation_J_per_m2": "The energy to part the interface into two relaxed slabs, with the film still strained.", "shortest_distance_across_A": "The shortest distance between an atom of the substrate and one of the film.", "interface_dipole_eV": "How far joining raises the film's levels against the substrate's, from where a common vacuum level puts them.", "standard_errors": "Rough allowances for tied endings, a field in a slab, charge in r²SCAN's bands or a semimetal's gap on the k-mesh. They aren't statistical, and leave out the method's own error."}, "search": ["the learned potential PET-MAD, with D3's dispersion, relaxed 32 placings, and has a work of separation of 0.49 J/m² for this one", "Dy₂O₂Te ends, before relaxing and in one cell of its face, in Dy, O₂Te at 0.6 Å, Dy at 1.2 Å, Dy at 1.6 Å", "InSe ends, before relaxing and in one cell of its face, in Se, In at 1.3 Å", "the potential has no spin, and was given Y in place of Dy"], "other_endings": [], "bonding": "shortest distance across 3.28 Å (Se–Dy, the film's atom first); contacts within 1.17 times their covalent radii and 0.7 Å of both atoms' shortest: Se–Dy 7.0 per nm² at 3.28–3.44 Å, In–Dy 1.8 per nm² at 3.79 Å", "structure": {"cell_A": [[3.899, 0.0, 0.0], [0.0, 14.621, 0.0], [0.0, 0.0, 69.12]], "symbols": "Dy O O Te Dy Dy O O Te Dy Dy O O Te Dy Dy O O Te Dy Dy O O Te Dy Dy O O Te Dy Dy O O Te Dy Dy O O Te Dy Dy O O Te Dy Dy O O Te Dy Dy O O Te Dy Dy O O Te Dy Dy O O Te Dy Dy O O Te Dy Se In In Se Se In In Se Se In In Se Se In In Se Se In In Se Se In In Se Se In In Se Se In In Se Se In In Se Se In In Se Se In In Se Se In In Se Se In In Se Se In In Se Se In In Se Se In In Se", "substrate_atoms": 70, "positions_from_the_learned_potential_A": [[3.9, 8.56, 7.01], [1.95, 2.4, 7.45], [1.95, 9.5, 7.25], [1.94, 6.03, 7.36], [0.0, 3.32, 7.99], [1.95, 0.51, 8.64], [3.9, 8.79, 9.1], [3.9, 1.45, 9.12], [3.89, 12.49, 9.02], [1.95, 9.76, 9.53], [3.9, 6.82, 10.17], [1.95, 0.5, 10.8], [1.95, 7.79, 10.71], [1.95, 4.12, 10.7], [3.9, 1.4, 11.38], [1.95, 13.1, 11.79], [0.0, 6.74, 12.38], [-0.0, 14.05, 12.38], [0.0, 10.39, 12.38], [1.95, 7.66, 12.96], [0.0, 4.78, 13.45], [1.95, 13.01, 14.03], [1.95, 5.7, 14.03], [1.95, 2.04, 14.03], [3.9, 13.93, 14.6], [1.95, 11.05, 15.1], [0.0, 4.66, 15.67], [-0.0, 11.97, 15.67], [0.0, 8.32, 15.67], [1.95, 5.58, 16.25], [0.0, 2.7, 16.74], [1.95, 10.93, 17.32], [1.95, 3.62, 17.32], [1.95, 14.59, 17.32], [3.9, 11.85, 17.9], [1.95, 8.97, 18.39], [0.0, 2.58, 18.97], [-0.0, 9.89, 18.97], [0.0, 6.24, 18.97], [1.95, 3.5, 19.55], [0.0, 0.62, 20.04], [1.95, 8.85, 20.62], [1.95, 1.54, 20.62], [1.95, 12.51, 20.62], [3.9, 9.77, 21.2], [1.95, 6.9, 21.69], [0.0, 0.5, 22.27], [-0.0, 7.81, 22.27], [0.0, 4.16, 22.27], [1.95, 1.42, 22.85], [0.0, 13.17, 23.34], [1.95, 6.77, 23.92], [1.95, 14.08, 23.92], [1.95, 10.43, 23.92], [0.0, 7.71, 24.52], [1.95, 4.81, 24.98], [3.9, 13.02, 25.56], [0.0, 5.72, 25.55], [0.03, 2.12, 25.56], [1.95, 13.99, 26.13], [3.9, 11.07, 26.76], [1.95, 4.76, 27.24], [1.95, 12.04, 27.2], [1.94, 8.32, 27.31], [0.0, 5.69, 27.75], [1.95, 2.87, 28.38], [0.0, 11.29, 28.96], [0.0, 3.77, 28.87], [3.86, 0.17, 28.71], [1.95, 12.18, 29.33], [0.06, 8.34, 62.11], [0.06, 10.72, 60.86], [0.05, 10.71, 58.07], [0.05, 8.34, 56.82], [2.0, 9.6, 53.71], [0.05, 8.32, 52.47], [0.05, 8.31, 49.68], [2.0, 9.59, 48.43], [0.05, 8.34, 45.32], [0.05, 10.72, 44.08], [0.05, 10.71, 41.29], [0.05, 8.34, 40.04], [2.0, 9.6, 36.93], [0.05, 8.31, 35.67], [0.05, 8.31, 32.83], [2.0, 9.6, 31.53], [2.01, 12.0, 62.11], [2.01, 14.38, 60.86], [2.0, 14.37, 58.07], [2.0, 11.99, 56.82], [0.05, 13.25, 53.71], [2.0, 11.97, 52.47], [2.0, 11.97, 49.68], [0.05, 13.25, 48.43], [2.0, 12.0, 45.32], [2.0, 14.38, 44.08], [2.0, 14.37, 41.29], [2.0, 11.99, 40.04], [0.05, 13.25, 36.93], [2.0, 11.95, 35.79], [2.01, 11.76, 33.08], [0.06, 13.12, 31.84], [0.06, 1.03, 62.11], [0.06, 3.41, 60.86], [0.05, 3.4, 58.07], [0.05, 1.03, 56.82], [2.0, 2.29, 53.71], [0.05, 1.01, 52.47], [0.05, 1.0, 49.68], [2.0, 2.28, 48.43], [0.05, 1.03, 45.32], [0.05, 3.41, 44.08], [0.05, 3.4, 41.29], [0.05, 1.03, 40.04], [2.0, 2.29, 36.93], [0.05, 1.02, 35.67], [0.03, 1.04, 32.84], [1.98, 2.31, 31.56], [2.01, 4.69, 62.11], [2.01, 7.07, 60.86], [2.0, 7.06, 58.07], [2.0, 4.68, 56.82], [0.05, 5.94, 53.71], [2.0, 4.66, 52.47], [2.0, 4.66, 49.68], [0.05, 5.94, 48.43], [2.0, 4.69, 45.32], [2.0, 7.07, 44.08], [2.0, 7.06, 41.29], [2.0, 4.68, 40.04], [0.05, 5.94, 36.93], [2.0, 4.66, 35.66], [1.99, 4.7, 32.81], [0.04, 5.98, 31.5]], "relaxed_positions_A": [[3.9, 8.56, 7.01], [1.95, 2.4, 7.45], [1.95, 9.5, 7.25], [1.94, 6.03, 7.36], [0.0, 3.32, 7.99], [1.95, 0.51, 8.64], [3.9, 8.79, 9.1], [3.9, 1.45, 9.12], [3.89, 12.49, 9.02], [1.95, 9.76, 9.53], [3.9, 6.82, 10.17], [1.95, 0.5, 10.8], [1.95, 7.79, 10.71], [1.95, 4.12, 10.7], [3.9, 1.4, 11.38], [1.95, 13.1, 11.79], [0.0, 6.74, 12.38], [0.0, 14.05, 12.38], [0.0, 10.39, 12.38], [1.95, 7.66, 12.96], [0.0, 4.78, 13.45], [1.95, 13.01, 14.03], [1.95, 5.7, 14.03], [1.95, 2.04, 14.03], [3.9, 13.93, 14.6], [1.95, 11.05, 15.1], [0.0, 4.66, 15.67], [0.0, 11.97, 15.67], [0.0, 8.32, 15.67], [1.95, 5.58, 16.25], [0.0, 2.7, 16.74], [1.95, 10.93, 17.32], [1.95, 3.62, 17.32], [1.95, 14.59, 17.32], [3.9, 11.85, 17.9], [1.95, 8.97, 18.39], [0.0, 2.58, 18.97], [0.0, 9.89, 18.97], [0.0, 6.24, 18.97], [1.95, 3.5, 19.55], [0.0, 0.62, 20.04], [1.95, 8.85, 20.62], [1.95, 1.54, 20.62], [1.95, 12.51, 20.62], [3.9, 9.77, 21.2], [1.95, 6.9, 21.69], [0.0, 0.5, 22.27], [0.0, 7.81, 22.27], [0.0, 4.16, 22.27], [1.95, 1.42, 22.85], [0.0, 13.17, 23.34], [1.95, 6.77, 23.92], [1.95, 14.08, 23.92], [1.95, 10.43, 23.92], [0.0, 7.72, 24.52], [1.95, 4.82, 24.95], [3.9, 13.03, 25.57], [0.0, 5.72, 25.53], [0.03, 2.13, 25.56], [1.95, 13.99, 26.12], [3.9, 11.06, 26.75], [1.95, 4.78, 27.21], [1.95, 12.04, 27.18], [1.95, 8.32, 27.3], [0.0, 5.72, 27.71], [1.95, 2.91, 28.33], [-0.0, 11.29, 28.96], [0.0, 3.81, 28.88], [3.87, 0.2, 28.76], [1.95, 12.19, 29.29], [0.06, 8.34, 62.08], [0.06, 10.72, 60.83], [0.05, 10.71, 58.04], [0.05, 8.33, 56.79], [2.0, 9.59, 53.68], [0.05, 8.31, 52.44], [0.05, 8.31, 49.65], [2.0, 9.59, 48.4], [0.05, 8.34, 45.29], [0.05, 10.72, 44.04], [0.05, 10.71, 41.25], [0.05, 8.33, 40.01], [2.0, 9.59, 36.9], [0.05, 8.32, 35.63], [0.04, 8.32, 32.81], [1.99, 9.58, 31.53], [2.01, 12.0, 62.08], [2.01, 14.37, 60.83], [2.0, 14.37, 58.04], [2.0, 11.99, 56.79], [0.05, 13.25, 53.68], [2.0, 11.97, 52.44], [2.0, 11.96, 49.65], [0.05, 13.25, 48.4], [2.0, 12.0, 45.29], [2.0, 14.37, 44.04], [2.0, 14.37, 41.25], [2.0, 11.99, 40.01], [0.05, 13.25, 36.9], [2.0, 11.95, 35.75], [2.0, 11.75, 33.06], [0.05, 13.12, 31.82], [0.06, 1.03, 62.08], [0.06, 3.41, 60.83], [0.05, 3.4, 58.04], [0.05, 1.02, 56.79], [2.0, 2.28, 53.68], [0.05, 1.0, 52.44], [0.05, 1.0, 49.65], [2.0, 2.28, 48.4], [0.05, 1.03, 45.29], [0.05, 3.41, 44.04], [0.05, 3.4, 41.25], [0.05, 1.02, 40.01], [2.0, 2.28, 36.9], [0.05, 1.01, 35.62], [0.04, 1.02, 32.79], [1.99, 2.32, 31.56], [2.01, 4.68, 62.08], [2.01, 7.06, 60.83], [2.0, 7.06, 58.04], [2.0, 4.68, 56.79], [0.05, 5.94, 53.68], [2.0, 4.66, 52.44], [2.0, 4.65, 49.65], [0.05, 5.94, 48.4], [2.0, 4.68, 45.29], [2.0, 7.06, 44.04], [2.0, 7.06, 41.25], [2.0, 4.68, 40.01], [0.05, 5.94, 36.9], [2.0, 4.67, 35.63], [1.99, 4.69, 32.81], [0.04, 5.97, 31.53]], "largest_force_eV_per_A": 0.012}, "notes_on_the_results": {"warnings": ["The slab of Dy₂O₂Te carries a field, by which its levels are put 0.13 eV higher at the interface than in its middle. The values are less sure for that.", "In r²SCAN's narrower gaps the two crystals' bands overlap, so charge that passes between them may make the offsets too small."]}, "run_times": ["structure search with the learned potential PET-MAD and D3 (134 atoms): 120 s on 16 vCPUs (Intel Xeon).", "r²SCAN+rVV10 potentials and edges of a bulk crystal in our DFT code, 2 runs (5 to 8 atoms): 7 to 16 s each on 16 vCPUs (AMD EPYC).", "HSE06 band edges of a bulk crystal in our DFT code (5 atoms): 61 s on 16 vCPUs (AMD EPYC).", "HSE06 band edges of a bulk crystal in our DFT code (8 atoms): 10 s on 16 vCPUs (AMD EPYC).", "r²SCAN+rVV10 relaxation of a slab in our DFT code, 3 runs (64 to 134 atoms): 63 to 1,202 s each on 16 vCPUs (Intel Xeon).", "r²SCAN+rVV10 single point of a slab in our DFT code, 3 runs (64 to 134 atoms): 69 to 444 s each on 16 vCPUs (Intel Xeon)."]}